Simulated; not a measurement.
{"material": "Fm-3m ThSe(100) on Pmmm KAuO₂(010)", "family": "metals on semiconductors and insulators", "design": {"substrate": "KAuO2", "film": "ThSe", "fit": 1}, "method": "One abrupt interface between two stoichiometric slabs in vacuum, at 0 K, with the film strained to the substrate. Indices are on the axes of each space group's standard setting. Each crystal was relaxed beforehand in r²SCAN+rVV10 in VASP. The learned potential PET-MAD ranked its faces and endings, and with D3 chose the arrangement, and but for magnetic metals and some other magnets set the film's thinning and inner displacements and each slab's far face, which DFT holds as they are. r²SCAN+rVV10 in our DFT code (PAW, 480 eV, dipole correction) relaxed up to 6 Å on each side of the interface, and the same atoms of each slab alone, for up to three pairs of endings. The values are those of the pair with the highest work of separation less the cost of its two cuts, which is the potential's less what the bare slabs gain in DFT. Band edges are those of the unstrained bulk crystals in HSE06, plus any spin–orbit shift from r²SCAN in VASP, lined up by the atoms' potentials in each slab's middle, and followed to the interface along any field there.", "check_against_measurements": {"summary": "The barriers were compared with published measurements on 249 pairs, whatever face was measured and with a pair's two barriers related by its measured gap, and were 0.45 eV off for electrons and 0.53 for holes (root mean square), with the largest misses on wide gaps. Their differences between two substrates under one metal beat predicting none, though for electrons only narrowly without the gaps of over 5 eV, but those between two metals on one substrate didn't: they were 0.44 eV off against 0.38, though 70% of those measured at 0.2 eV or more had the right sign. The works were compared with those of 62 pairs, mostly from liquid drops on ceramics or glass and then raised by 28% (the median by which the solid metals' calculated surface energies exceed their liquids' measured surface tensions), and were 0.76 J/m² too high on average, most of all on nitrides, SiC and diamond, and their differences were worse than predicting none (1.04 against 0.54 J/m²). The dipole is unchecked. Where two metals' barriers were calculated to differ by 0.65 eV or more, the measured difference was typically a third of that, so a ranking of metals is the calculation's, and may not hold in real contacts. The 25 electron barriers that were calculated at 0.6 eV or less, with 1.5 eV or more for holes, were 0.5 eV too low on average. About a fifth of the library was added after this comparison: most of its magnets, ordered alloys and semimetals, every crystal of over 24 atoms, and those with Pr, Nd or a noble gas. Eleven electron barriers with those metals, seven of them Cr's, were then 0.77 eV off, or 0.43 without Cr on BN, which was 2.2 eV too low. Three more were stopped unfinished.", "properties": {"electron barrier": {"bar": "missed, with an error in a change of substrate of 0.63 eV, against a bar of 0.40 and 1.31 for predicting no change", "least_change_taken_as_resolved": "0.65 eV"}, "hole barrier": {"bar": "missed, with an error in a change of substrate of 0.80 eV, against a bar of 0.40 and 1.71 for predicting no change", "least_change_taken_as_resolved": "0.8 eV"}}, "failed": {"a barrier's change between two metals on one substrate": "an error of 0.44 eV, against a bar of 0.40 and 0.38 for predicting no change", "work of separation": "an error in a change of 1.04 J/m², against a bar of 0.45 and 0.54 for predicting no change"}}, "known_limit": "Against measurements of liquid metals on crystals with a gap, this method's works of separation did worse than predicting no change. They are those of ideal, clean faces, and can be many times the measured ones, above all on diamond, SiC and nitrides.", "warnings": ["Nothing tests how far the two crystals would react in time, or whether this interface could be grown. Other faces, endings or oxygen contents can give very different values."], "caution": "Some of these results are doubtful; see the notes after them.", "substrate": {"formula": "KAuO2", "space_group": "Pmmm", "lattice_lengths_A": [3.025, 3.519, 5.806], "face": "(010)", "cells_in_the_ending": 2, "outer_planes_before_relaxing": "K, Au₂O₄ at 1.8 Å", "on_the_relaxed_bare_face": "each element's outermost atom lies at a depth of 0.0 Å for K, 1.5 Å for Au and 1.5 Å for O", "hse06_gap_eV": 2.9, "r2scan_rvv10_gap_without_spin_orbit_coupling_eV": 1.52, "spin_orbit_coupling_included": true, "bare_ionisation_energy_eV": 3.89, "bare_electron_affinity_eV": 0.99}, "film": {"formula": "ThSe", "space_group": "Fm-3m", "lattice_lengths_A": [5.926, 5.926, 5.926], "face": "(100)", "cells_in_the_ending": 1, "outer_planes_before_relaxing": "ThSe, ThSe at 3.0 Å", "on_the_relaxed_bare_face": "each element's outermost atom lies at a depth of 0.0 Å for Se and 0.6 Å for Th", "note": "The lattice lengths are the unstrained crystal's, and the bare levels the strained film's.", "bare_work_function_eV": 2.75}, "fit": "2 cells of ThSe(100) on 2 of KAuO₂(010), with [010] along [001], in 35.1 Å² and 72 atoms; the film is strained by +2.1% and −2.0% in the plane and +0.2% along its normal", "values": {"electron_barrier_eV": 1.29, "hole_barrier_eV": 1.61, "work_of_separation_J_per_m2": 0.21, "shortest_distance_across_A": 3.2, "interface_dipole_eV": 0.48}, "standard_errors": {}, "definitions": {"electron_barrier_eV": "The substrate's conduction edge less the Fermi level.", "hole_barrier_eV": "The Fermi level less the substrate's valence edge.", "work_of_separation_J_per_m2": "The energy to part the interface into two relaxed slabs, with the film still strained.", "shortest_distance_across_A": "The shortest distance between an atom of the substrate and one of the film.", "interface_dipole_eV": "How far joining raises the film's levels against the substrate's, from where a common vacuum level puts them."}, "search": ["the learned potential PET-MAD, with D3's dispersion, relaxed 32 placings, and has a work of separation of 0.18 J/m² for this one", "KAuO₂(010) is made neutral by a partly filled outer plane, and ends, before relaxing and in 2 cells of its face, in K, Au₂O₄ at 1.8 Å", "ThSe ends, before relaxing and in one cell of its face, in ThSe, ThSe at 3.0 Å"], "other_endings": [], "bonding": "shortest distance across 3.20 Å (Se–K, the film's atom first); contacts within 1.17 times their covalent radii and 0.7 Å of both atoms' shortest: Se–K 2.8 per nm² at 3.20 Å", "structure": {"cell_A": [[0.0, 5.806, 0.0], [-6.05, 0.0, 0.0], [0.0, 0.0, 51.2]], "symbols": "K Au O O Au O O K K Au O O Au O O K K Au O O Au O O K K Au O O Au O O K K Au O O Au O O K K Au O O Au O O K K Au O O Au O O K Th Se Th Se Th Se Th Se Th Se Th Se Th Se Th Se", "substrate_atoms": 56, "positions_from_the_learned_potential_A": [[-6.04, 5.8, 6.82], [-6.05, 2.9, 8.38], [-1.5, 1.58, 8.34], [-1.51, 4.22, 8.34], [-3.02, 2.9, 8.33], [-4.54, 1.58, 8.34], [-4.54, 4.23, 8.34], [-6.05, 0.0, 10.17], [-3.02, 0.0, 9.99], [-6.05, 2.9, 11.87], [-1.51, 1.58, 11.87], [-1.51, 4.23, 11.87], [-3.02, 2.9, 11.87], [-4.54, 1.58, 11.87], [-4.54, 4.23, 11.87], [0.0, 0.0, 13.62], [-3.02, 0.0, 13.62], [0.0, 2.9, 15.38], [-1.51, 1.57, 15.38], [-1.51, 4.24, 15.38], [-3.02, 2.9, 15.38], [-4.54, 1.57, 15.38], [-4.54, 4.24, 15.38], [0.0, 0.0, 17.14], [-3.02, 0.0, 17.14], [0.0, 2.9, 18.9], [-1.51, 1.57, 18.9], [-1.51, 4.24, 18.9], [-3.02, 2.9, 18.9], [-4.54, 1.57, 18.9], [-4.54, 4.24, 18.9], [0.0, 0.0, 20.66], [-3.02, 0.0, 20.66], [0.0, 2.9, 22.42], [-1.51, 1.57, 22.42], [-1.51, 4.24, 22.42], [-3.02, 2.9, 22.42], [-4.54, 1.57, 22.42], [-4.54, 4.24, 22.42], [0.0, 0.0, 24.18], [-3.02, 0.0, 24.18], [-6.05, 2.9, 25.92], [-1.51, 1.57, 25.92], [-1.51, 4.23, 25.92], [-3.02, 2.9, 25.92], [-4.54, 1.57, 25.93], [-4.54, 4.23, 25.93], [-6.04, 5.79, 27.84], [-3.02, 5.8, 27.63], [-6.04, 2.89, 29.47], [-1.51, 1.57, 29.45], [-1.51, 4.21, 29.45], [-3.02, 2.89, 29.41], [-4.52, 1.57, 29.47], [-4.52, 4.21, 29.47], [-2.99, 5.79, 30.98], [-6.01, 2.83, 43.76], [-2.99, 2.83, 44.38], [-2.99, 2.87, 41.29], [-6.01, 2.87, 40.91], [-6.03, 2.87, 37.77], [-3.0, 2.87, 38.3], [-2.97, 2.86, 35.39], [-6.0, 2.86, 34.69], [-2.99, 5.74, 43.76], [-6.02, 5.74, 44.38], [-6.01, 5.78, 41.29], [-2.99, 5.78, 40.91], [-2.96, 5.77, 37.76], [-5.99, 5.77, 38.28], [-6.02, 5.76, 35.37], [-2.99, 5.77, 34.65]], "relaxed_positions_A": [[-6.04, 5.8, 6.82], [-6.05, 2.9, 8.38], [-1.5, 1.58, 8.34], [-1.51, 4.22, 8.34], [-3.02, 2.9, 8.33], [-4.54, 1.58, 8.34], [-4.54, 4.23, 8.34], [-6.05, 0.0, 10.17], [-3.02, 0.0, 9.99], [-6.05, 2.9, 11.87], [-1.51, 1.58, 11.87], [-1.51, 4.23, 11.87], [-3.02, 2.9, 11.87], [-4.54, 1.58, 11.87], [-4.54, 4.23, 11.87], [0.0, 0.0, 13.62], [-3.02, 0.0, 13.62], [0.0, 2.9, 15.38], [-1.51, 1.57, 15.38], [-1.51, 4.24, 15.38], [-3.02, 2.9, 15.38], [-4.54, 1.57, 15.38], [-4.54, 4.24, 15.38], [0.0, 0.0, 17.14], [-3.02, 0.0, 17.14], [0.0, 2.9, 18.9], [-1.51, 1.57, 18.9], [-1.51, 4.24, 18.9], [-3.02, 2.9, 18.9], [-4.54, 1.57, 18.9], [-4.54, 4.24, 18.9], [0.0, 0.0, 20.66], [-3.02, 0.0, 20.66], [0.0, 2.9, 22.42], [-1.51, 1.57, 22.42], [-1.51, 4.24, 22.42], [-3.02, 2.9, 22.42], [-4.54, 1.57, 22.42], [-4.54, 4.24, 22.42], [0.0, 0.0, 24.18], [-3.02, 0.0, 24.18], [-6.05, 2.9, 25.95], [-1.51, 1.57, 25.94], [-1.51, 4.23, 25.94], [-3.02, 2.9, 25.94], [-4.54, 1.57, 25.95], [-4.54, 4.23, 25.95], [-6.04, 5.8, 27.84], [-3.02, 5.81, 27.61], [-6.04, 2.9, 29.49], [-1.5, 1.58, 29.47], [-1.5, 4.22, 29.47], [-3.02, 2.9, 29.46], [-4.53, 1.58, 29.48], [-4.53, 4.22, 29.48], [-3.01, 5.8, 30.9], [-6.03, 2.83, 43.03], [-3.0, 2.83, 43.65], [-3.0, 2.87, 40.55], [-6.02, 2.87, 40.17], [-6.02, 2.87, 37.13], [-2.99, 2.87, 37.55], [-3.02, 2.88, 34.64], [-6.04, 2.87, 34.02], [-3.0, 5.74, 43.03], [-6.03, 5.74, 43.65], [-6.02, 5.77, 40.55], [-3.0, 5.77, 40.17], [-3.01, 5.78, 37.15], [-6.04, 5.78, 37.55], [-6.03, 5.78, 34.64], [-3.01, 5.78, 34.1]], "largest_force_eV_per_A": 0.074}, "notes_on_the_results": {"warnings": ["KAuO₂'s bare levels, and so the dipole, are those of its partly filled plane, and may be far from a real surface's. So may the line-up, where the crystals hardly bond."]}, "run_times": ["structure search with the learned potential PET-MAD and D3 (72 atoms): 159 s on 16 vCPUs (AMD EPYC).", "r²SCAN+rVV10 potentials and edges of a bulk crystal in our DFT code (4 atoms): 5 s on 16 vCPUs (AMD EPYC).", "HSE06 band edges of a bulk crystal in our DFT code (4 atoms): 8 s on 16 vCPUs (Intel Xeon).", "r²SCAN+rVV10 relaxation of a slab in our DFT code, 3 runs (16 to 72 atoms): 51 to 824 s each on 16 vCPUs (AMD EPYC).", "r²SCAN+rVV10 single point of a slab in our DFT code, 3 runs (16 to 72 atoms): 12 to 204 s each on 16 vCPUs (AMD EPYC)."]}